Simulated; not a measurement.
{"formula": "Ba5Hf2N6", "space_group": "P-1", "property": "Bader charges", "method": {"name": "r²SCAN, with Bader's analysis of the density", "program": "our DFT code", "known_error": "In our tests on over 100 crystals, our DFT code's and VASP's mean charges of an element differed by 0.01 e in the median, and by about 0.3 e at most, in perchlorates, where our DFT code's match a calculation with all the electrons."}, "notes": ["Sites are numbered by element in the order of the structure's list, and are given only where an element's atoms differ by 0.05 e or more.", "A Bader charge is not an oxidation state: in a salt it's usually smaller, and in an alloy it also counts how the atoms share the space.", "Our own script averages the atoms' charges, and gives any maximum of the density on a bond between two like atoms of a non-metal or metalloid to those atoms.", "The values leave out spin–orbit coupling.", "The remaining notes are on the crystal's structure and ground state.", "The gap in r²SCAN is typically 20 to 30% too narrow, by our tests."], "structure": {"cell": {"a": 6.657, "b": 9.86, "c": 9.924, "alpha": 105.94, "beta": 102.22, "gamma": 108.61}, "sites": [["Ba", "2i", 0.0266, 0.2108, 0.038], ["Ba", "2i", 0.1291, 0.3502, 0.4406], ["Ba", "2i", 0.1838, 0.9345, 0.3965], ["Ba", "2i", 0.1885, 0.4897, 0.8642], ["Ba", "2i", 0.4359, 0.0926, 0.8726], ["Hf", "2i", 0.4268, 0.6485, 0.3087], ["Hf", "2i", 0.4627, 0.7399, 0.7037], ["N", "2i", 0.2306, 0.6653, 0.1352], ["N", "2i", 0.2388, 0.7556, 0.8115], ["N", "2i", 0.2549, 0.061, 0.1914], ["N", "2i", 0.2603, 0.1867, 0.6472], ["N", "2i", 0.2886, 0.6845, 0.4804], ["N", "2i", 0.4487, 0.4345, 0.2653]], "relaxed_in": "r²SCAN", "starting_structure": "a guess, made by putting other elements into another crystal's structure, and relaxing or resizing it with learned potentials"}, "values": {"mean_charges_e": {"Ba": 1.34, "Hf": 2.15, "N": -1.83}, "charges_of_unlike_sites_e": {"N1": -1.81, "N2": -1.8, "N3": -1.83, "N4": -1.84, "N5": -1.86, "N6": -1.85}, "mean_basin_volumes_Å3": {"Ba": 27.0, "Hf": 13.2, "N": 19.8}}, "ground_state": {"method": "r²SCAN", "program": "our DFT code", "energy_above_hull_meV_per_atom": 0, "magnetic_order": "none"}, "run_times": {"this_property": ["Our DFT code, r²SCAN single point with Bader charges (26 atoms, 80 k-points): 29 s on 16 vCPUs (AMD EPYC)."]}}